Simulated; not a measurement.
{"formula": "Fr3KCd2F9", "space_group": "P-3m1", "property": "relaxed structure and formation energy", "method": {"name": "r²SCAN", "program": "dft", "known_error": "On oxides and halides in our tests, it missed measured formation enthalpies by 0.07 eV per atom and volumes by 1% on average."}, "notes": ["A learned potential took the relaxation's first steps, and DFT finished it. No distortion of lower symmetry was looked for, except any that an order of spins or orbitals brings, so the crystal may be unstable against one.", "The values with spin–orbit coupling rest on a further run, with no atom moved and the spins started along c. All the others leave it out.", "The hull is built from a list of measured and predicted phases of these elements, in the same method. Most of those were relaxed by a learned potential and then loosely by DFT, which in a few left the potential's cell as it was.", "The states at the Fermi level are averaged over about 0.1 eV.", "A label such as Fr1 counts that element's sites, in the structure's order.", "The formation energy is relative to bcc Fr (a calculated form, as the solid has never been made), bcc K, hcp Cd and F₂ molecules.", "Our list of phases has no other structure of this formula, so none was compared.", "Nearly all the compounds of Fr from which the hull is built are copies of like elements' compounds, so a missing competing phase is likelier than usual.", "Francium has no stable isotope, so this crystal is radioactive.", "Without a U, r²SCAN can turn an insulating oxide or halide with moments into a metal.", "r²SCAN can give a metal moments that are too large, or that the real one lacks, and can choose the wrong order."], "caution": "Some of these results are doubtful; see the notes after them.", "structure": {"cell": {"a": 6.511, "c": 8.044}, "sites": [["Fr", "1a", 0, 0, 0], ["Fr", "2d", "1/3", "2/3", 0.3459], ["K", "1b", 0, 0, 0.5], ["Cd", "2d", "1/3", "2/3", 0.8494], ["F", "3e", 0.5, 0, 0], ["F", "6i", 0.179, 0.821, 0.6931]], "relaxed_in": "r²SCAN", "before_relaxation": {"source": "a guess, made by putting other elements into another crystal's structure, with its cell estimated from like compounds, by learned potentials and a fit to DFT's volumes", "space_group": "P-3m1", "cell": {"a": 6.558, "c": 8.1}, "sites": [["Fr", "1a", 0, 0, 0], ["Fr", "2d", "1/3", "2/3", 0.3506], ["K", "1b", 0, 0, 0.5], ["Cd", "2d", "1/3", "2/3", 0.8487], ["F", "3e", 0.5, 0, 0], ["F", "6i", 0.1781, 0.8219, 0.691]]}}, "values": {"formation_energy_eV_per_atom": -2.585, "energy_above_hull_meV_per_atom": 2, "band_gap_eV": 0.0, "states_at_fermi_level_per_eV_per_atom": 0.28, "unenhanced_sommerfeld_coefficient_mJ_per_K2_per_mol_of_atoms": 0.67, "density_g_per_cm3": 6.21, "volume_Å3_per_atom": 19.69, "magnetic_order": "ferromagnetic", "kind_of_order_is_decided_in_this_method": false, "net_moment_μB_per_formula_unit": 1.0, "formation_energy_with_spin_orbit_eV_per_atom": -2.585, "band_gap_with_spin_orbit_eV": 0.0, "states_at_fermi_level_with_spin_orbit_per_eV_per_atom": 0.28, "dimensions_of_bonding": 3, "is_polar": false, "nearest_neighbours_Å": {"Cd–F": 2.15, "K–F": 2.55, "Fr–F": 3.19}, "neighbours": {"Fr1": "12 F (6 at 3.19 and 6 at 3.26 Å) [FrF₁₂ cuboctahedron]", "Fr2": "12 F (6 at 3.27, 3 at 3.29 and 3 at 3.36 Å) [FrF₁₂ cuboctahedron]", "K": "6 F at 2.55 Å [KF₆ octahedron, angles 87 to 93°]", "Cd": "6 F (3 at 2.15 and 3 at 2.24 Å) [CdF₆ octahedron]", "F1": "2 Cd at 2.24 Å (180° apart) and 4 Fr (2 at 3.26 and 2 at 3.36 Å)", "F2": "1 Cd at 2.15 Å, 1 K at 2.55 Å and 4 Fr (1 at 3.19, 2 at 3.27 and 1 at 3.29 Å)"}, "shortest_distances_of_other_pairs_Å": {"Fr–Cd": 3.95, "Fr–K": 3.96}, "lowest_mixture_of_other_formulas": [{"formula": "Fr4KCd3F12", "space_group": "Im-3m", "share_of_atoms": 0.667, "formation_energy_eV_per_atom": -2.612, "structure_is_by_analogy": true}, {"formula": "Fr2KCdF6", "space_group": "I4/m", "share_of_atoms": 0.333, "formation_energy_eV_per_atom": -2.537, "structure_is_by_analogy": true}], "energy_above_that_mixture_meV_per_atom": 2}, "notes_on_the_results": {"notes": ["Through its 6 F, Cd shares corners with 3 Cd (Cd–F–Cd 180°). That count leaves out Fr and K.", "The relaxed crystal is itself among the listed phases, one built by analogy with a form of Cs₃KCd₂F₉.", "The magnetic order is undecided, since a rougher run with opposed spins, which are slight within the atomic spheres, ended near or below parallel spins and wasn't followed up.", "Its Fermi level lies about 0.2 eV below a gap of about 4.9 eV, with 1 hole between them for every 15 atoms."]}, "run_times": {"relaxation_and_ground_state": ["The learned potential PET-MAD, first guess at the structure, which DFT may not use (15 atoms): 12 s on 4 vCPUs (AMD EPYC).", "r²SCAN single point, 5 runs (15 atoms): from 21 s (100 k-points, light settings) to 2.6 min (100 k-points, spin-polarised, light settings) on 4 vCPUs (Intel Xeon), summing to 4.7 min.", "r²SCAN single point, 7 runs: from 15 s (15 atoms, 144 k-points, spin-polarised, light settings) to 51 s (30 atoms, 50 k-points, spin-polarised, light settings) on 16 vCPUs (Intel Xeon), summing to 4.0 min.", "r²SCAN relaxation (15 atoms, 144 k-points, spin-polarised, 5 steps): 84 s on 16 vCPUs (Intel Xeon).", "r²SCAN single point with band energies, 2 runs (15 atoms, 384 k-points, spin-polarised): 53 s (bands at 23 k-points) and 78 s (bands at 104 k-points) on 16 vCPUs (Intel Xeon).", "r²SCAN single point with density of states (15 atoms, 100 k-points, 800-point k-mesh for the density of states, spin-polarised): 37 s on 16 vCPUs (Intel Xeon).", "r²SCAN+SOC single point with density of states (15 atoms, 100 k-points, 800-point k-mesh for the density of states): 2.4 min on 16 vCPUs (AMD EPYC).", "Together these used 3.1 vCPU-hours."]}}